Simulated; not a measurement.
{"formula": "SrY4Si3O13", "space_group": "P6_3", "property": "orbital make-up of the electronic states", "method": {"name": "r²SCAN, with Löwdin's projections of the states", "program": "our DFT code", "known_error": "In our tests on 61 crystals, our DFT code and VASP agreed within 0.05 eV on a centre and 1 point on a share nine times in ten, but another choice of orbitals often changes a share by 10 to 60% of itself, and typically moves a centre by 0.1 eV, or by 0.3 for an early metal's d and 0.7 for a metal's p."}, "notes": ["Our DFT code projects the states on free atoms' orbitals, made orthogonal by Löwdin's method, and our own script averages over energy, so counts and shares are approximate.", "A shell's centre is the mean energy of the middle 80% of its filled states, over all its element's atoms, and its marks are the means around their 10% and 90% points. Its count includes its share of the bonds, so a formally empty shell has one too.", "What a shell has below the lowest energy that is counted, as in the 2s bands of N, O and F, is left out, so its count can be short.", "Energies are from the valence-band top, and states are counted down to −12 eV. A shell may have gaps between its marks, so its centre is a mean and needn't be a level. Weight in a distant band can pull a mark far out, and the centre too.", "The shares of the highest filled and the lowest empty state are means over any states that are degenerate with them. Those within 0.3 eV can differ, since a flatter band nearby can outweigh that state.", "The rest of the states lies in shells that aren't named, such as most elements' outer s, or in no orbital, as between the atoms. Most metals' empty p shells aren't projected on, so their neighbours' counts and shares take in part of that weight.", "The empty d shell of Sr is projected on for the shares, and not for the counts.", "The d shells of Sr and Y are wide enough to take in part of the neighbours' states, so their weight in the filled states can be too high.", "The remaining notes are on the crystal's structure and ground state.", "The gap in r²SCAN is typically 20 to 30% too narrow, by our tests."], "values": {"filled_shells": {"Y 4d": {"electrons_per_atom": 1.1, "centre_eV": -2.82, "lower_mark_eV": -5.0, "upper_mark_eV": -1.1}, "Si 3p": {"electrons_per_atom": 0.9, "centre_eV": -4.18, "lower_mark_eV": -4.9, "upper_mark_eV": -2.7}, "O 2p": {"electrons_per_atom": 5.1, "centre_eV": -2.45, "lower_mark_eV": -4.9, "upper_mark_eV": -0.8}}, "shares_within_0.3_eV_of_the_valence_band_top_percent": {"O 2p": 92, "Y 4d": 6, "the rest": 1}, "shares_within_0.3_eV_of_the_conduction_band_bottom_percent": {"Y 4d": 69, "Sr 4d": 6, "O 2p": 6, "Si 3p": 4, "the rest": 15}, "shares_of_the_highest_filled_state_percent": {"O 2p": 93, "Y 4d": 6, "the rest": 1}, "shares_of_the_lowest_empty_state_percent": {"Y 4d": 70, "Sr 4d": 9, "Si 3p": 5, "O 2p": 4, "the rest": 12}}, "structure": {"cell": {"a": 9.363, "c": 6.901}, "sites": [["Sr", "2b", "1/3", "2/3", -0.0001], ["Y", "2b", "1/3", "2/3", 0.5007], ["Y", "6c", 0.0052, 0.2368, 0.752], ["Si", "6c", 0.0254, 0.3932, 0.2482], ["O", "2a", 0, 0, 0.2385], ["O", "6c", 0.0796, 0.3227, 0.4335], ["O", "6c", 0.0994, 0.3447, 0.0618], ["O", "6c", 0.1171, 0.5929, 0.2739], ["O", "6c", 0.1726, 0.6944, 0.7284]], "relaxed_in": "r²SCAN", "starting_structure": "a guess, made by putting other elements into another crystal's structure, and relaxing or resizing it with learned potentials"}, "ground_state": {"method": "r²SCAN", "program": "our DFT code", "energy_above_hull_meV_per_atom": 0, "magnetic_order": "none"}, "run_times": {"this_property": ["Our DFT code, r²SCAN single point with density of states, 2 runs (42 atoms, 36 k-points, 392-point k-mesh for the density of states): 79 s to 1.9 min each on 16 vCPUs.", "Of these, the runs added for the analysis of the shells (methods run: r²SCAN) used 21 vCPU-minutes.", "Of these, the runs added for the analysis of the band edges (methods run: r²SCAN) used 30 vCPU-minutes.", "A calculation may also rest on runs that weren't added for it."]}}